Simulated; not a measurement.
{"formula": "Gd3BiO7", "space_group": "Cmcm", "property": "phonon spectrum", "method": {"name": "harmonic phonons by finite displacements in r²SCAN", "program": "The DFT code for the forces and phonopy 4.13 for the interpolation, with our own scripts for the force constants and sums", "known_error": "In our tests of r²SCAN on magnetic insulators, mostly with a U, the highest optical frequency at Γ, without any longitudinal shift, was typically 1% from the measured one and at worst 35% (17 crystals), and the entropy, which lacks the spins' part, up to 22% too low (4)."}, "notes": ["The force constants are from frozen waves at 6 distinct wavevectors, on a superlattice that is at least 13 Å across.", "Its magnetic state has less symmetry than its space group, as has any distortion that comes with it, which can split modes, and where it makes two kinds of one named point, the softer is listed.", "The LO–TO splitting is from Born charges and ε∞ found by perturbation theory with PBEsol, on the crystal as relaxed in PBEsol, so the longitudinal modes and the highest frequency are less sure than the rest.", "The sums over the modes are given whether or not the crystal survives to each temperature, and leave out anharmonicity, thermal expansion and the spins' part.", "An instability between the calculated wavevectors could be missed, as could a weak one to a uniform strain.", "The Debye temperature is that of a Debye spectrum with the same mean frequency, and can lie far from the usual one, which rests on the sound waves.", "The dispersion's lines are in the reciprocal axes of the conventional cell, and run from Γ up to the wave that doubles the primitive cell. A point with * is interpolated, which is least sure for the lowest branches, and can make a real mode imaginary. At ζ = 0 the longitudinal modes have their shift for that direction.", "Wavevectors q are in the reciprocal axes of the conventional cell. After ≡ comes the shortest equivalent one.", "The vibrations are calculated without spin–orbit coupling, which can shift them with such heavy atoms.", "The remaining notes are on the crystal's structure and ground state.", "The gap in r²SCAN is typically 20 to 30% too narrow, by our tests.", "r²SCAN can choose the wrong magnetic order, or give one to a crystal that really has none."], "caution": "The crystal's structure or ground state is in some doubt; see the notes after the results.", "structure": {"cell": {"a": 7.6, "b": 10.774, "c": 7.704}, "sites": [["Gd", "4a", 0, 0, 0], ["Gd", "8g", 0.2342, 0.2648, 0.25], ["Bi", "4b", 0, 0.5, 0], ["O", "4c", 0, 0.1366, 0.25], ["O", "4c", 0, 0.4202, 0.25], ["O", "4c", 0, 0.8698, 0.25], ["O", "16h", 0.2052, 0.3744, 0.5298]], "relaxed_in": "r²SCAN", "starting_structure": "a guess, made by putting other elements into another crystal's structure, and relaxing or resizing it with learned potentials"}, "values": {"has_imaginary_modes": false, "highest_frequency_cm-1": 696, "optical_frequencies_at_gamma_cm-1": [55, 63, 67, 84, 84, 101, 106, 114, 119, 120, 124, 124, 127, 131, 153, 155, 162, 164, 177, 184, 185, 186, 192, 195, 231, 246, 248, 261, 270, 274, 282, 290, 292, 297, 304, 310, 312, 331, 340, 342, 345, 345, 363, 380, 406, 408, 424, 431, 434, 453, 454, 484, 502, 523, 555, 574, 577, 577, 607, 630, 643, 643, 696], "frequencies_at_zone_boundary_cm-1": {"q = (0, 0, 1/2)": [54, 54, 65, 65, 74, 74, 91, 91, 106, 106, 109, 109, 115, 115, 135, 135, 144, 144, 146, 146, 171, 171, 180, 180, 184, 184, 220, 220, 252, 252, 263, 263, 295, 295, 295, 295, 312, 312, 324, 324, 328, 328, 356, 356, 365, 365, 397, 397, 426, 426, 437, 437, 464, 464, 483, 483, 572, 572, 574, 574, 606, 606, 616, 616, 687, 687], "q = (1/2, 1/2, 0)": [57, 60, 65, 66, 68, 77, 91, 98, 102, 105, 107, 108, 109, 116, 118, 122, 136, 138, 151, 152, 156, 172, 175, 178, 196, 199, 239, 246, 246, 258, 262, 266, 268, 277, 284, 287, 304, 309, 321, 329, 331, 338, 347, 347, 353, 377, 380, 398, 401, 419, 446, 458, 465, 469, 507, 516, 527, 530, 565, 595, 599, 612, 646, 646, 649, 692], "q = (1, 0, 0) ≡ (0, 1, 0)": [57, 58, 62, 66, 86, 88, 89, 90, 91, 95, 102, 103, 112, 114, 116, 125, 128, 143, 144, 160, 170, 178, 180, 186, 196, 207, 230, 231, 245, 254, 257, 266, 267, 291, 292, 294, 307, 314, 323, 328, 332, 339, 342, 342, 350, 358, 376, 401, 401, 404, 451, 457, 464, 469, 502, 503, 506, 548, 553, 584, 604, 633, 646, 647, 648, 689], "q = (1, 0, 1/2) ≡ (0, 1, 1/2)": [59, 59, 84, 84, 86, 86, 90, 90, 94, 94, 107, 107, 117, 117, 121, 121, 127, 127, 164, 164, 175, 175, 182, 182, 193, 193, 229, 229, 244, 244, 260, 260, 279, 279, 298, 298, 310, 310, 316, 316, 333, 333, 355, 355, 360, 360, 384, 384, 400, 400, 452, 452, 469, 469, 484, 484, 551, 551, 583, 583, 597, 597, 631, 631, 683, 683], "q = (1/2, 1/2, 1/2)": [70, 70, 80, 80, 82, 82, 83, 83, 97, 97, 106, 106, 122, 122, 131, 131, 144, 144, 156, 156, 166, 166, 170, 170, 174, 174, 233, 233, 256, 256, 268, 268, 278, 278, 287, 287, 294, 294, 325, 325, 338, 338, 350, 350, 369, 369, 392, 392, 401, 401, 451, 451, 472, 472, 489, 489, 556, 556, 585, 585, 602, 602, 623, 623, 683, 683]}, "dispersion_cm-1": {"(ζ, 0, 0)": {"ζ = 0": [0, 0, 0, 55, 67, 78, 84, 84, 101, 106, 116, 119, 120, 124, 124, 127, 131, 153, 162, 164, 177, 177, 184, 185, 186, 192, 195, 231, 246, 248, 261, 272, 274, 282, 292, 297, 304, 310, 312, 318, 331, 340, 342, 345, 363, 380, 401, 406, 408, 431, 434, 453, 453, 454, 503, 523, 528, 555, 574, 577, 577, 630, 631, 643, 643, 696], "ζ = 1/2*": [53, 64, 64, 72, 77, 81, 84, 94, 99, 101, 103, 107, 109, 113, 120, 128, 136, 140, 152, 160, 167, 169, 170, 177, 195, 198, 231, 237, 241, 259, 260, 273, 277, 282, 286, 297, 309, 310, 314, 320, 325, 337, 338, 347, 356, 382, 387, 393, 404, 417, 446, 456, 456, 473, 505, 518, 523, 549, 555, 582, 600, 631, 640, 646, 650, 692], "ζ = 1": [57, 58, 62, 66, 86, 88, 89, 90, 91, 95, 102, 103, 112, 114, 116, 125, 128, 143, 144, 160, 170, 178, 180, 186, 196, 207, 230, 231, 245, 254, 257, 266, 267, 291, 292, 294, 307, 314, 323, 328, 332, 339, 342, 342, 350, 358, 376, 401, 401, 404, 451, 457, 464, 469, 502, 503, 506, 548, 553, 584, 604, 633, 646, 647, 648, 689]}, "(0, ζ, 0)": {"ζ = 0": [0, 0, 0, 55, 63, 67, 84, 87, 101, 106, 114, 119, 120, 124, 124, 127, 131, 155, 155, 162, 168, 177, 184, 185, 186, 195, 199, 231, 246, 256, 270, 274, 282, 290, 292, 297, 304, 310, 312, 331, 332, 340, 342, 345, 345, 363, 401, 408, 424, 431, 433, 434, 454, 484, 484, 503, 523, 555, 574, 577, 607, 622, 630, 643, 643, 696], "ζ = 1/2*": [40, 46, 57, 68, 73, 83, 87, 87, 100, 100, 104, 109, 113, 113, 120, 124, 132, 135, 142, 158, 177, 180, 183, 186, 193, 206, 213, 233, 241, 245, 266, 271, 279, 292, 298, 298, 307, 312, 313, 329, 330, 335, 338, 343, 355, 366, 390, 404, 405, 418, 444, 446, 460, 479, 494, 506, 525, 532, 567, 592, 596, 629, 641, 643, 646, 693], "ζ = 1": [57, 58, 62, 66, 86, 88, 89, 90, 91, 95, 102, 103, 112, 114, 116, 125, 128, 143, 144, 160, 170, 178, 180, 186, 196, 207, 230, 231, 245, 254, 257, 266, 267, 291, 292, 294, 307, 314, 323, 328, 332, 339, 342, 342, 350, 358, 376, 401, 401, 404, 451, 457, 464, 469, 502, 503, 506, 548, 553, 584, 604, 633, 646, 647, 648, 689]}, "(0, 0, ζ)": {"ζ = 0": [0, 0, 0, 55, 63, 74, 84, 84, 101, 106, 114, 119, 120, 124, 125, 127, 131, 153, 155, 162, 164, 177, 185, 186, 187, 192, 195, 246, 248, 261, 270, 274, 282, 289, 290, 292, 304, 310, 311, 312, 340, 342, 345, 345, 363, 380, 406, 408, 424, 430, 431, 434, 453, 454, 484, 503, 555, 562, 574, 577, 577, 607, 630, 643, 660, 696], "ζ = 1/4*": [32, 33, 58, 59, 65, 81, 84, 87, 97, 100, 114, 115, 116, 119, 127, 136, 142, 151, 152, 154, 159, 175, 185, 185, 186, 191, 199, 241, 245, 256, 265, 274, 285, 291, 295, 298, 305, 313, 313, 316, 337, 338, 346, 349, 361, 380, 396, 404, 425, 429, 433, 436, 456, 465, 476, 497, 562, 567, 576, 576, 585, 609, 626, 628, 673, 694], "ζ = 1/2": [54, 54, 65, 65, 74, 74, 91, 91, 106, 106, 109, 109, 115, 115, 135, 135, 144, 144, 146, 146, 171, 171, 180, 180, 184, 184, 220, 220, 252, 252, 263, 263, 295, 295, 295, 295, 312, 312, 324, 324, 328, 328, 356, 356, 365, 365, 397, 397, 426, 426, 437, 437, 464, 464, 483, 483, 572, 572, 574, 574, 606, 606, 616, 616, 687, 687]}}, "density_of_states": {"bin_width_cm-1": 40, "percent_of_modes": [0, 7, 13, 9, 9, 3, 8, 8, 9, 5, 3, 6, 3, 3, 4, 4, 2, 2]}, "mean_frequency_cm-1": 298, "mean_frequency_by_element_cm-1": {"Gd": 128, "Bi": 167, "O": 389}, "debye_temperature_of_the_mean_frequency_K": 571, "widest_gap_cm-1": 0, "zero_point_energy_meV_per_atom": 55.3, "vibrational_free_energy_meV_per_atom": {"50 K": 55, "100 K": 53, "200 K": 41, "298 K": 20, "600 K": -81, "1000 K": -272}, "vibrational_entropy_J_per_K_mol_atoms": {"50 K": 2.1, "100 K": 6.9, "200 K": 16.3, "298 K": 23.8, "600 K": 39.4, "1000 K": 51.7}, "isochoric_heat_capacity_J_per_K_mol_atoms": {"50 K": 4.4, "100 K": 9.9, "200 K": 17.1, "298 K": 20.4, "600 K": 23.6, "1000 K": 24.4}, "isochoric_specific_heat_at_298_K_J_per_g_K": 0.284, "mean_on_site_force_constant_N_per_m": {"Gd": 191, "Bi": 500, "O": 165}, "rms_displacement_along_one_axis_at_298_K_Å": {"Gd": 0.072, "Bi": 0.055, "O": 0.086}, "rms_displacement_along_one_axis_at_0_K_Å": {"Gd": 0.032, "Bi": 0.026, "O": 0.058}, "rms_displacement_by_axis_at_298_K_Å": {"Gd": {"a": 0.076, "b": 0.069, "c": 0.069}, "Bi": {"a": 0.057, "b": 0.054, "c": 0.053}, "O": {"a": 0.092, "b": 0.085, "c": 0.082}}}, "ground_state": {"method": "r²SCAN", "program": "dft", "energy_above_hull_meV_per_atom": 7, "magnetic_order": "antiferromagnetic", "kind_of_order_is_decided_in_this_method": false}, "notes_on_the_results": {"notes": ["The optical frequencies at Γ are without the shift of the longitudinal modes, which takes none above the highest.", "The zone's boundary is listed only where a wave doubles the cell. The softest mode there has 88% of its kinetic energy on Gd, and moves the atoms mostly along a. Gd moves furthest.", "The spectrum has no gap wider than 6 cm⁻¹.", "The forces are those of its calculated antiferromagnetic order at 0 K.", "The remaining notes are on the crystal's structure and ground state.", "The crystal lies 7 meV per atom above another structure of this formula, one built by analogy with a form of Gd₃TaO₇, in space group P-1.", "The magnetic order is undecided, since the lowest states are too close to rank with confidence."]}, "run_times": {"this_property": ["r²SCAN single point, 158 runs (spin-polarised): from 28 s (22 atoms, 64 k-points) to 2.1 min (44 atoms, 32 k-points) on 16 vCPUs, summing to 3.2 h.", "PBEsol single point (22 atoms, 36 k-points, spin-polarised): 34 s on 4 vCPUs (AMD EPYC).", "PBEsol single point (22 atoms, 128 k-points, spin-polarised): 32 s on 16 vCPUs (AMD EPYC).", "PBEsol relaxation (22 atoms, 36 k-points, spin-polarised, 6 steps): 26 s on 16 vCPUs (AMD EPYC).", "PBEsol single point with band energies, 2 runs (22 atoms, 128 k-points, spin-polarised): 33 s (bands at 10 k-points) and 48 s (bands at 74 k-points) on 16 vCPUs (AMD EPYC).", "PBEsol DFPT permittivity and Born charges with their ground state (22 atoms, 72 k-points, 288-point k-mesh for the field's response in a reduced basis, spin-polarised): 8.5 min on 16 vCPUs (AMD EPYC).", "phonopy, phonon spectrum and thermal properties from given force constants (22 atoms): 8 s on 4 vCPUs (Intel Xeon).", "phonopy, phonon density of states from given force constants (22 atoms): 2 s on 4 vCPUs (Intel Xeon).", "phonopy, phonon dispersion from given force constants (22 atoms): 2 s on 4 vCPUs (Intel Xeon).", "Together these used 54 vCPU-hours."]}}